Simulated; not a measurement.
{"material": "P6/mmm ZrB₂(10-11) on I4/mcm SrS₂(001)", "family": "metals on semiconductors and insulators", "design": {"substrate": "SrS2", "film": "ZrB2", "fit": 1}, "method": "One abrupt interface between two stoichiometric slabs in vacuum, at 0 K, with the film strained to the substrate. Indices are on the axes of each space group's standard setting. Each crystal was relaxed beforehand in r²SCAN+rVV10 in VASP. The learned potential PET-MAD ranked its faces and endings, and with D3 chose the arrangement, and but for magnetic metals and some other magnets set the film's thinning and inner displacements and each slab's far face, which DFT holds as they are. r²SCAN+rVV10 in our DFT code (PAW, 480 eV, dipole correction) relaxed up to 6 Å on each side of the interface, and the same atoms of each slab alone, for up to three pairs of endings. The values are those of the pair with the highest work of separation less the cost of its two cuts, which is the potential's less what the bare slabs gain in DFT. Band edges are those of the unstrained bulk crystals in HSE06, plus any spin–orbit shift from r²SCAN in VASP, lined up by the atoms' potentials in each slab's middle, and followed to the interface along any field there.", "check_against_measurements": {"summary": "The barriers were compared with published measurements on 249 pairs, whatever face was measured and with a pair's two barriers related by its measured gap, and were 0.45 eV off for electrons and 0.53 for holes (root mean square), with the largest misses on wide gaps. Their differences between two substrates under one metal beat predicting none, though for electrons only narrowly without the gaps of over 5 eV, but those between two metals on one substrate didn't: they were 0.44 eV off against 0.38, though 70% of those measured at 0.2 eV or more had the right sign. The works were compared with those of 62 pairs, mostly from liquid drops on ceramics or glass and then raised by 28% (the median by which the solid metals' calculated surface energies exceed their liquids' measured surface tensions), and were 0.76 J/m² too high on average, most of all on nitrides, SiC and diamond, and their differences were worse than predicting none (1.04 against 0.54 J/m²). The dipole is unchecked. Where two metals' barriers were calculated to differ by 0.65 eV or more, the measured difference was typically a third of that, so a ranking of metals is the calculation's, and may not hold in real contacts. The 25 electron barriers that were calculated at 0.6 eV or less, with 1.5 eV or more for holes, were 0.5 eV too low on average. About a fifth of the library was added after this comparison: most of its magnets, ordered alloys and semimetals, every crystal of over 24 atoms, and those with Pr, Nd or a noble gas. Eleven electron barriers with those metals, seven of them Cr's, were then 0.77 eV off, or 0.43 without Cr on BN, which was 2.2 eV too low. Three more were stopped unfinished.", "properties": {"electron barrier": {"bar": "missed, with an error in a change of substrate of 0.63 eV, against a bar of 0.40 and 1.31 for predicting no change", "least_change_taken_as_resolved": "0.65 eV"}, "hole barrier": {"bar": "missed, with an error in a change of substrate of 0.80 eV, against a bar of 0.40 and 1.71 for predicting no change", "least_change_taken_as_resolved": "0.8 eV"}}, "failed": {"a barrier's change between two metals on one substrate": "an error of 0.44 eV, against a bar of 0.40 and 0.38 for predicting no change", "work of separation": "an error in a change of 1.04 J/m², against a bar of 0.45 and 0.54 for predicting no change"}}, "known_limit": "Against measurements of liquid metals on crystals with a gap, this method's works of separation did worse than predicting no change. They are those of ideal, clean faces, and can be many times the measured ones, above all on diamond, SiC and nitrides. Our DFT code often warns that a k-mesh, which is shifted off Γ, lacks the crystal's symmetry. For 107 bulk crystals with that warning, the HSE06 gaps were within 0.1 eV of VASP's. Its effect on the slabs is untested.", "warnings": ["Nothing tests how far the two crystals would react in time, or whether this interface could be grown. Other faces, endings or oxygen contents can give very different values."], "caution": "Some of these results are doubtful; see the notes after them.", "substrate": {"formula": "SrS2", "space_group": "I4/mcm", "lattice_lengths_A": [6.103, 6.103, 7.635], "face": "(001)", "cells_in_the_ending": 1, "outer_planes_before_relaxing": "S₂, Sr₂ at 1.9 Å (the cut goes through a plane of S₄, and leaves it partly filled, with S₂)", "on_the_relaxed_bare_face": "each element's outermost atom lies at a depth of 0.0 Å for S and 1.6 Å for Sr", "hse06_gap_eV": 2.38, "r2scan_rvv10_gap_without_spin_orbit_coupling_eV": 1.68, "spin_orbit_coupling_included": true, "bare_ionisation_energy_eV": 6.42, "bare_electron_affinity_eV": 4.05}, "film": {"formula": "ZrB2", "space_group": "P6/mmm", "lattice_lengths_A": [3.165, 3.165, 3.547], "face": "(10-11)", "cells_in_the_ending": 1, "outer_planes_before_relaxing": "B, Zr at 0.4 Å, B at 0.7 Å, B at 2.2 Å", "on_the_relaxed_bare_face": "each element's outermost atom lies at a depth of 0.0 Å for B and 0.2 Å for Zr", "note": "The lattice lengths are the unstrained crystal's, and the bare levels the strained film's.", "bare_work_function_eV": 4.19}, "fit": "8 cells of ZrB₂(10-11) on 3 of SrS₂(001), with [1-210] along [010], in 111.7 Å² and 234 atoms; the film is strained by +2.1% and −3.6% in the plane and +0.3% along its normal", "values": {"electron_barrier_eV": 1.31, "hole_barrier_eV": 1.06, "work_of_separation_J_per_m2": 2.72, "shortest_distance_across_A": 1.87, "interface_dipole_eV": -1.16}, "standard_errors": {}, "definitions": {"electron_barrier_eV": "The substrate's conduction edge less the Fermi level.", "hole_barrier_eV": "The Fermi level less the substrate's valence edge.", "work_of_separation_J_per_m2": "The energy to part the interface into two relaxed slabs, with the film still strained.", "shortest_distance_across_A": "The shortest distance between an atom of the substrate and one of the film.", "interface_dipole_eV": "How far joining raises the film's levels against the substrate's, from where a common vacuum level puts them."}, "search": ["the learned potential PET-MAD, with D3's dispersion, relaxed 32 placings, and has a work of separation of 2.94 J/m² for this one", "SrS₂ ends, before relaxing and in one cell of its face, in S₂, Sr₂ at 1.9 Å (the cut goes through a plane of S₄, and leaves it partly filled, with S₂)", "ZrB₂ ends, before relaxing and in one cell of its face, in B, Zr at 0.4 Å, B at 0.7 Å, B at 2.2 Å"], "other_endings": [], "bonding": "shortest distance across 1.87 Å (B–S, the film's atom first); contacts within 1.17 times their covalent radii and 0.7 Å of both atoms' shortest: B–S 4.5 per nm² at 1.87–1.99 Å, Zr–S 5.4 per nm² at 2.58–2.88 Å, B–Sr 1.8 per nm² at 3.14–3.15 Å", "structure": {"cell_A": [[6.103, 0.0, 0.0], [0.0, 18.309, 0.0], [0.0, 0.0, 44.8]], "symbols": "S S Sr Sr S S S S Sr Sr S S S S Sr Sr S S S S Sr Sr S S S S Sr Sr S S S S Sr Sr S S S S Sr Sr S S S S Sr Sr S S S S Sr Sr S S S S Sr Sr S S S S Sr Sr S S S S Sr Sr S S S S Sr Sr S S S S Sr Sr S S S S Sr Sr S S B Zr B B Zr B B Zr B B Zr B B Zr B B Zr B B Zr B B Zr B B Zr B B Zr B B Zr B B Zr B B Zr B B Zr B B Zr B B Zr B B Zr B B Zr B B Zr B B Zr B B Zr B B Zr B B Zr B B Zr B B Zr B B Zr B B Zr B B Zr B B Zr B B Zr B B Zr B B Zr B B Zr B B Zr B B Zr B B Zr B B Zr B B Zr B B Zr B B Zr B B Zr B B Zr B B Zr B B Zr B B Zr B B Zr B B Zr B B Zr B", "substrate_atoms": 90, "positions_from_the_learned_potential_A": [[2.32, 0.74, 6.68], [3.79, 5.36, 6.68], [0.0, 6.1, 8.3], [3.06, 3.05, 8.3], [5.36, 3.8, 10.16], [0.74, 2.31, 10.15], [2.3, 5.36, 10.26], [3.8, 0.74, 10.26], [3.05, 3.05, 12.12], [0.0, 0.0, 12.12], [2.31, 0.74, 14.03], [3.79, 5.36, 14.03], [5.36, 2.31, 14.03], [0.74, 3.79, 14.03], [0.0, 0.0, 15.94], [3.05, 3.05, 15.94], [5.36, 3.79, 17.85], [0.74, 2.31, 17.85], [2.31, 5.36, 17.85], [3.79, 0.74, 17.85], [3.05, 3.05, 19.76], [0.0, 0.0, 19.76], [2.28, 0.75, 21.67], [3.84, 5.35, 21.68], [5.38, 2.34, 21.57], [0.77, 3.82, 21.52], [6.02, 0.34, 23.65], [3.08, 3.01, 23.48], [0.59, 3.39, 24.82], [2.41, 0.38, 25.18], [2.32, 6.85, 6.68], [3.79, 11.47, 6.68], [0.0, 12.2, 8.3], [3.06, 9.16, 8.3], [5.36, 9.9, 10.16], [0.74, 8.41, 10.15], [2.3, 11.46, 10.26], [3.8, 6.85, 10.26], [3.05, 9.15, 12.12], [0.0, 6.1, 12.12], [2.31, 6.85, 14.03], [3.79, 11.46, 14.03], [5.36, 8.41, 14.03], [0.74, 9.9, 14.03], [0.0, 6.1, 15.94], [3.05, 9.15, 15.94], [5.36, 9.9, 17.85], [0.74, 8.41, 17.85], [2.31, 11.46, 17.85], [3.79, 6.85, 17.85], [3.05, 9.15, 19.76], [0.0, 6.1, 19.76], [2.33, 6.82, 21.75], [3.77, 11.45, 21.61], [5.34, 8.36, 21.75], [0.72, 9.86, 21.66], [0.15, 6.0, 23.72], [2.97, 9.19, 23.53], [5.43, 9.54, 25.18], [3.75, 5.3, 25.13], [2.32, 12.95, 6.68], [3.79, 17.57, 6.68], [0.0, 18.3, 8.3], [3.06, 15.26, 8.3], [5.36, 16.01, 10.16], [0.74, 14.51, 10.15], [2.3, 17.56, 10.26], [3.8, 12.95, 10.26], [3.05, 15.26, 12.12], [0.0, 12.21, 12.12], [2.31, 12.95, 14.03], [3.79, 17.57, 14.03], [5.36, 14.51, 14.03], [0.74, 16.0, 14.03], [0.0, 12.21, 15.94], [3.05, 15.26, 15.94], [5.36, 16.0, 17.85], [0.74, 14.51, 17.85], [2.31, 17.57, 17.85], [3.79, 12.95, 17.85], [3.05, 15.26, 19.76], [0.0, 12.21, 19.76], [2.31, 12.97, 21.7], [3.79, 17.59, 21.83], [5.35, 14.53, 21.79], [0.74, 16.04, 21.87], [6.03, 12.04, 23.56], [3.11, 15.22, 23.75], [0.66, 14.39, 25.16], [2.59, 11.66, 24.9], [5.38, 10.57, 38.12], [0.8, 12.51, 37.88], [0.8, 9.96, 37.64], [0.8, 8.78, 36.09], [5.38, 10.79, 35.7], [0.8, 12.8, 35.39], [0.8, 11.68, 33.91], [0.8, 9.11, 33.56], [5.38, 11.14, 33.21], [5.38, 10.0, 31.75], [0.81, 12.02, 31.39], [0.81, 9.46, 31.03], [5.38, 12.93, 29.56], [5.39, 10.36, 29.24], [0.81, 12.36, 28.83], [0.81, 11.24, 27.37], [5.36, 13.27, 27.08], [5.4, 10.76, 26.73], [3.86, 6.0, 38.12], [5.38, 7.94, 37.88], [5.38, 5.38, 37.64], [5.38, 4.21, 36.09], [3.85, 6.21, 35.7], [5.38, 8.23, 35.39], [5.38, 7.11, 33.91], [5.38, 4.53, 33.56], [3.85, 6.57, 33.21], [3.86, 5.42, 31.75], [5.38, 7.45, 31.4], [5.38, 4.88, 31.02], [3.86, 8.34, 29.59], [3.85, 5.77, 29.23], [5.38, 7.78, 28.88], [5.38, 6.66, 27.39], [3.87, 8.65, 27.13], [3.84, 6.16, 26.8], [2.33, 10.57, 38.12], [3.85, 12.51, 37.88], [3.86, 9.96, 37.64], [3.85, 8.78, 36.09], [2.33, 10.79, 35.7], [3.85, 12.8, 35.39], [3.85, 11.68, 33.91], [3.85, 9.11, 33.56], [2.33, 11.14, 33.21], [2.33, 10.0, 31.75], [3.86, 12.03, 31.39], [3.86, 9.46, 31.03], [2.33, 12.92, 29.55], [2.34, 10.37, 29.22], [3.86, 12.36, 28.86], [3.89, 11.23, 27.43], [2.33, 13.23, 26.96], [2.37, 10.75, 26.63], [0.8, 6.0, 38.12], [2.33, 7.94, 37.88], [2.33, 5.38, 37.64], [2.33, 4.21, 36.09], [0.8, 6.21, 35.7], [2.33, 8.23, 35.39], [2.33, 7.11, 33.91], [2.33, 4.53, 33.56], [0.8, 6.57, 33.21], [0.8, 5.42, 31.75], [2.33, 7.45, 31.4], [2.33, 4.88, 31.02], [0.8, 8.34, 29.58], [0.8, 5.78, 29.25], [2.33, 7.79, 28.89], [2.31, 6.68, 27.41], [0.81, 8.6, 27.08], [0.79, 6.13, 26.84], [5.38, 1.42, 38.12], [0.8, 3.36, 37.88], [0.8, 0.8, 37.64], [0.8, 17.94, 36.09], [5.38, 1.64, 35.7], [0.8, 3.65, 35.39], [0.8, 2.53, 33.91], [0.8, 18.26, 33.56], [5.38, 1.99, 33.21], [5.38, 0.84, 31.75], [0.8, 2.88, 31.39], [0.81, 0.3, 31.04], [5.37, 3.76, 29.53], [5.38, 1.2, 29.28], [0.8, 3.2, 28.83], [0.8, 2.02, 27.43], [5.39, 4.07, 26.93], [5.39, 1.42, 26.83], [3.86, 15.15, 38.12], [5.38, 17.09, 37.88], [5.38, 14.54, 37.64], [5.38, 13.36, 36.09], [3.85, 15.37, 35.7], [5.38, 17.38, 35.39], [5.38, 16.26, 33.91], [5.38, 13.69, 33.56], [3.85, 15.72, 33.21], [3.86, 14.57, 31.75], [5.38, 16.6, 31.4], [5.38, 14.03, 31.03], [3.85, 17.5, 29.58], [3.85, 14.94, 29.26], [5.38, 16.93, 28.9], [5.36, 15.84, 27.41], [3.88, 17.77, 27.08], [3.85, 15.24, 26.8], [2.33, 1.42, 38.12], [3.85, 3.36, 37.88], [3.86, 0.8, 37.64], [3.85, 17.94, 36.09], [2.33, 1.64, 35.7], [3.85, 3.65, 35.39], [3.85, 2.53, 33.91], [3.85, 18.26, 33.56], [2.33, 1.99, 33.21], [2.33, 0.84, 31.75], [3.85, 2.88, 31.38], [3.85, 0.3, 31.04], [2.32, 3.76, 29.53], [2.34, 1.19, 29.25], [3.85, 3.21, 28.81], [3.88, 2.07, 27.34], [2.26, 4.07, 26.94], [2.34, 1.53, 26.78], [0.8, 15.15, 38.12], [2.33, 17.09, 37.88], [2.33, 14.54, 37.64], [2.33, 13.36, 36.09], [0.8, 15.37, 35.7], [2.33, 17.38, 35.39], [2.33, 16.26, 33.91], [2.33, 13.69, 33.56], [0.8, 15.72, 33.21], [0.8, 14.57, 31.75], [2.33, 16.6, 31.4], [2.33, 14.03, 31.03], [0.8, 17.5, 29.59], [0.8, 14.93, 29.24], [2.33, 16.93, 28.88], [2.33, 15.82, 27.38], [0.8, 17.82, 27.12], [0.78, 15.35, 26.79]], "relaxed_positions_A": [[2.32, 0.74, 6.68], [3.79, 5.36, 6.68], [0.0, 6.1, 8.3], [3.06, 3.05, 8.3], [5.36, 3.8, 10.16], [0.74, 2.31, 10.15], [2.3, 5.36, 10.26], [3.8, 0.74, 10.26], [3.05, 3.05, 12.12], [0.0, 0.0, 12.12], [2.31, 0.74, 14.03], [3.79, 5.36, 14.03], [5.36, 2.31, 14.03], [0.74, 3.79, 14.03], [0.0, 0.0, 15.94], [3.05, 3.05, 15.94], [5.36, 3.79, 17.85], [0.74, 2.31, 17.85], [2.31, 5.36, 17.85], [3.79, 0.74, 17.85], [3.05, 3.05, 19.76], [0.0, 0.0, 19.76], [2.29, 0.75, 21.63], [3.83, 5.34, 21.65], [5.38, 2.35, 21.53], [0.78, 3.82, 21.49], [6.04, 0.39, 23.63], [3.1, 2.97, 23.51], [0.54, 3.32, 24.76], [2.42, 0.37, 25.17], [2.32, 6.85, 6.68], [3.79, 11.47, 6.68], [0.0, 12.2, 8.3], [3.06, 9.16, 8.3], [5.36, 9.9, 10.16], [0.74, 8.41, 10.15], [2.3, 11.46, 10.26], [3.8, 6.85, 10.26], [3.05, 9.15, 12.12], [0.0, 6.1, 12.12], [2.31, 6.85, 14.03], [3.79, 11.46, 14.03], [5.36, 8.41, 14.03], [0.74, 9.9, 14.03], [0.0, 6.1, 15.94], [3.05, 9.15, 15.94], [5.36, 9.9, 17.85], [0.74, 8.41, 17.85], [2.31, 11.46, 17.85], [3.79, 6.85, 17.85], [3.05, 9.15, 19.76], [0.0, 6.1, 19.76], [2.32, 6.81, 21.72], [3.77, 11.46, 21.58], [5.34, 8.35, 21.72], [0.71, 9.86, 21.63], [0.16, 5.97, 23.74], [2.97, 9.18, 23.53], [5.43, 9.53, 25.17], [3.72, 5.32, 25.12], [2.32, 12.95, 6.68], [3.79, 17.57, 6.68], [0.0, 18.3, 8.3], [3.06, 15.26, 8.3], [5.36, 16.01, 10.16], [0.74, 14.51, 10.15], [2.3, 17.56, 10.26], [3.8, 12.95, 10.26], [3.05, 15.26, 12.12], [0.0, 12.21, 12.12], [2.31, 12.95, 14.03], [3.79, 17.57, 14.03], [5.36, 14.51, 14.03], [0.74, 16.0, 14.03], [0.0, 12.21, 15.94], [3.05, 15.26, 15.94], [5.36, 16.0, 17.85], [0.74, 14.51, 17.85], [2.31, 17.57, 17.85], [3.79, 12.95, 17.85], [3.05, 15.26, 19.76], [0.0, 12.21, 19.76], [2.29, 12.97, 21.68], [3.81, 17.6, 21.79], [5.35, 14.53, 21.76], [0.73, 16.05, 21.83], [6.02, 12.02, 23.6], [3.12, 15.24, 23.74], [0.66, 14.4, 25.16], [2.62, 11.64, 24.88], [5.38, 10.61, 38.13], [0.8, 12.55, 37.9], [0.8, 10.0, 37.66], [0.8, 8.83, 36.1], [5.38, 10.83, 35.72], [0.8, 12.84, 35.41], [0.8, 11.72, 33.93], [0.8, 9.15, 33.57], [5.38, 11.19, 33.22], [5.38, 10.04, 31.76], [0.81, 12.04, 31.39], [0.81, 9.48, 31.04], [5.38, 12.93, 29.56], [5.39, 10.35, 29.22], [0.81, 12.36, 28.83], [0.81, 11.21, 27.38], [5.36, 13.26, 27.07], [5.4, 10.74, 26.73], [3.86, 6.04, 38.13], [5.38, 7.98, 37.9], [5.38, 5.42, 37.66], [5.38, 4.25, 36.1], [3.85, 6.26, 35.72], [5.38, 8.27, 35.41], [5.38, 7.15, 33.93], [5.38, 4.57, 33.57], [3.85, 6.61, 33.22], [3.86, 5.46, 31.76], [5.38, 7.47, 31.41], [5.38, 4.9, 31.03], [3.86, 8.35, 29.59], [3.85, 5.77, 29.22], [5.38, 7.78, 28.87], [5.38, 6.65, 27.4], [3.86, 8.64, 27.13], [3.83, 6.17, 26.78], [2.33, 10.61, 38.13], [3.85, 12.55, 37.9], [3.86, 10.0, 37.66], [3.85, 8.83, 36.1], [2.33, 10.83, 35.72], [3.85, 12.84, 35.41], [3.85, 11.72, 33.93], [3.85, 9.15, 33.57], [2.33, 11.19, 33.22], [2.33, 10.04, 31.76], [3.85, 12.05, 31.39], [3.85, 9.48, 31.05], [2.33, 12.92, 29.55], [2.34, 10.36, 29.22], [3.86, 12.36, 28.85], [3.89, 11.22, 27.43], [2.34, 13.21, 26.94], [2.37, 10.71, 26.62], [0.8, 6.04, 38.13], [2.33, 7.98, 37.9], [2.33, 5.42, 37.66], [2.33, 4.25, 36.1], [0.8, 6.26, 35.72], [2.33, 8.27, 35.41], [2.33, 7.15, 33.93], [2.33, 4.57, 33.57], [0.8, 6.61, 33.22], [0.8, 5.46, 31.76], [2.33, 7.48, 31.41], [2.33, 4.9, 31.04], [0.8, 8.34, 29.59], [0.8, 5.78, 29.25], [2.33, 7.78, 28.89], [2.3, 6.68, 27.41], [0.82, 8.61, 27.1], [0.79, 6.1, 26.83], [5.38, 1.46, 38.13], [0.8, 3.4, 37.9], [0.8, 0.84, 37.66], [0.8, 17.98, 36.1], [5.38, 1.68, 35.72], [0.8, 3.69, 35.41], [0.8, 2.57, 33.93], [0.8, 18.3, 33.57], [5.38, 2.03, 33.22], [5.38, 0.88, 31.76], [0.81, 2.9, 31.39], [0.81, 0.32, 31.05], [5.37, 3.77, 29.53], [5.38, 1.2, 29.27], [0.8, 3.19, 28.82], [0.8, 2.0, 27.43], [5.39, 4.07, 26.92], [5.39, 1.39, 26.81], [3.86, 15.19, 38.13], [5.38, 17.13, 37.9], [5.38, 14.58, 37.66], [5.38, 13.4, 36.1], [3.85, 15.41, 35.72], [5.38, 17.42, 35.41], [5.38, 16.3, 33.93], [5.38, 13.73, 33.57], [3.85, 15.76, 33.22], [3.86, 14.61, 31.76], [5.38, 16.63, 31.42], [5.38, 14.05, 31.05], [3.85, 17.5, 29.58], [3.85, 14.93, 29.25], [5.38, 16.92, 28.9], [5.35, 15.83, 27.41], [3.88, 17.77, 27.09], [3.85, 15.21, 26.8], [2.33, 1.46, 38.13], [3.85, 3.4, 37.9], [3.86, 0.84, 37.66], [3.85, 17.98, 36.1], [2.33, 1.68, 35.72], [3.85, 3.69, 35.41], [3.85, 2.57, 33.93], [3.85, 18.3, 33.57], [2.33, 2.03, 33.22], [2.33, 0.88, 31.76], [3.85, 2.9, 31.39], [3.85, 0.32, 31.05], [2.32, 3.77, 29.52], [2.34, 1.19, 29.23], [3.85, 3.2, 28.81], [3.88, 2.05, 27.35], [2.26, 4.08, 26.94], [2.34, 1.52, 26.76], [0.8, 15.19, 38.13], [2.33, 17.13, 37.9], [2.33, 14.58, 37.66], [2.33, 13.4, 36.1], [0.8, 15.41, 35.72], [2.33, 17.42, 35.41], [2.33, 16.3, 33.93], [2.33, 13.73, 33.57], [0.8, 15.76, 33.22], [0.8, 14.61, 31.76], [2.33, 16.63, 31.4], [2.33, 14.05, 31.04], [0.8, 17.5, 29.59], [0.8, 14.93, 29.23], [2.33, 16.93, 28.87], [2.34, 15.79, 27.41], [0.8, 17.8, 27.11], [0.78, 15.34, 26.78]], "largest_force_eV_per_A": 0.05}, "notes_on_the_results": {"warnings": ["SrS₂'s bare levels, and so the dipole, are those of its partly filled plane, and may be far from a real surface's. So may the line-up, where the crystals hardly bond.", "The joined cell has rearranged, moving an atom of S in SrS₂ by 3.6 Å, and another search could end elsewhere.", "The crystals have begun to react or mix, and the values include that. These atoms have lost at least half of their shortest bonds to their own crystal, and are bonded to the other: 1 S of SrS₂ (from S to Zr) and 5 S of SrS₂ (from S to B)."]}, "run_times": ["structure search with the learned potential PET-MAD and D3 (234 atoms): 449 s on 16 vCPUs (AMD EPYC).", "r²SCAN+rVV10 potentials and edges of a bulk crystal in our DFT code (6 atoms): 5 s on 16 vCPUs (AMD EPYC).", "HSE06 band edges of a bulk crystal in our DFT code (6 atoms): 10 s on 16 vCPUs (AMD EPYC).", "r²SCAN+rVV10 relaxation of a slab in our DFT code, 3 runs (90 to 234 atoms): 247 to 2,021 s each on 16 vCPUs (Intel Xeon).", "r²SCAN+rVV10 single point of a slab in our DFT code (234 atoms): 232 s on 60 vCPUs (AMD EPYC).", "r²SCAN+rVV10 single point of a slab in our DFT code, 2 runs (90 to 144 atoms): 178 to 214 s each on 16 vCPUs (Intel Xeon)."]}